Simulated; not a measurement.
{"property": "nucleation of a metal on a surface: a small cluster, flat against heaped", "metal": "Rh", "atoms": 5, "substrate": "a free monolayer of MoS₂, with one top S in 16 missing", "series": ["Rh clusters on a free monolayer of MoS₂, with one top S in 16 missing, by the number of atoms", "Clusters of 5 atoms on a free monolayer of MoS₂, with one top S in 16 missing, by the metal", "Clusters of 5 Rh atoms, by the substrate"], "slab": "The sheet has the bulk crystal's lattice, and one atom is held so that it can't drift. Its cell has 47 atoms.", "method": "Plane-wave PAW DFT, with a dipole correction, a 2×2 k-mesh and 0.03 eV of Gaussian smearing, from which the energies are extrapolated to none. r²SCAN+rVV10 (cutoff 450 eV) chose the structures. PBEsol (420 eV) and rev-vdW-DF2 (420 eV) relaxed those again wherever they give a value, with no wider search. All are on r²SCAN+rVV10's lattice. In the DFT code each final energy had a search for lower electronic states with collinear spins, which doesn't try every magnetic order. There is no spin–orbit, zero-point or thermal term, and no vibrations were calculated. The free atom is in each method's lowest state, which needn't be the real atom's.", "search": "The learned potentials PET-MAD-S v1.6.0 and PET-OMat-S v1.0.0 (with D3) and a third one relaxed 470 random, grown and altered starts, and any that split or came within 4.3 Å of its periodic image was dropped. r²SCAN+rVV10 at 450 eV on a 1×1 k-mesh shifted off Γ began to relax 25 of their low structures, and went on with 6, of which 3 had the full settings. A potential also chose some of the relaxations' steps, but every structure here ends on DFT's own forces (at most 0.06 eV/Å, or 0.08 in the other relaxed methods).", "definitions": "A cluster is heaped if an atom sits on top of others, or stands over 1.2 Å above one and clearly further from the slab, so an upright one counts. Any other is called flat, and can be tilted, puckered or even three-dimensional. Either may be a saddle. One under which a bond of the slab has parted counts apart, as reacted. Reactions, alloying and defects weren't searched for. But for their difference, the energies are of the lower of flat and heaped, and a positive binding is a gain.", "known_errors": "This method missed our own marks against measurements. In r²SCAN+rVV10, dimers' binding on metals had a median error of 47% (0.09 eV; always guessing the measured median gives 34%), too strong in 6 of 14, with the right sign in 10 of 11 changes over 0.1 eV. Lone atoms' binding, nearly all on metals, had a median error of 26% (0.53 eV; always guessing the measured median gives 15%), too strong in 21 of 26, with the right sign in 48 of 62 changes over 0.1 eV. Whether the flat cluster of six is the lower gave the observed wetting in 50 of 59 pairs, and wrongly said 'wets' in 9 and 'does not wet' in 0, while guessing that metals alone are wetted gets 50. No nitride, silica or passivated face was among these. A search of twice the effort from another seed, on 25 random pairs of this sort, ended over 0.1 eV lower for 8 of 129 structures and as much higher for 1 (by at most 1.2 eV, or 11% of that one's binding against free atoms). It found 6 forms that the first hadn't, and missed 3. With a denser mesh (and a metal one layer thicker) or a wider sheet, the binding per atom of 12 clusters of four against free atoms moved by at most 0.09 eV (2%). Heaped less flat moved by at most 0.11 eV (10% of its mean size), but for one case whose new search missed the lowest heap, by 2.0 eV.", "doubts": ["The lone adatom sits in the cell's one vacancy, so a binding against lone adatoms or smaller clusters sets one cluster on one vacancy against parts that each have their own. It's far weaker than the binding of an atom that arrives over the perfect sheet, and a negative value doesn't mean that the atoms repel.", "Some of these results are doubtful; see the notes after them."], "energies_eV": {"heaped less flat, for the whole cluster (positive if flat is lower)": {"r²SCAN+rVV10": -0.14, "PBEsol": 0.16, "rev-vdW-DF2": -0.14}, "binding per atom, against lone adatoms": {"r²SCAN+rVV10": -0.66, "PBEsol": -0.41, "rev-vdW-DF2": -0.56}, "binding of the last atom, against a lone adatom": {"r²SCAN+rVV10": -0.9, "PBEsol": -0.74, "rev-vdW-DF2": -0.82}, "energy per atom over the bulk metal": {"r²SCAN+rVV10": 1.72, "PBEsol": 1.65, "rev-vdW-DF2": 1.68}, "binding per atom, against free atoms": {"r²SCAN+rVV10": 4.07, "PBEsol": 5.03, "rev-vdW-DF2": 4.43}, "binding against two clusters, of 3 and 2 atoms": {"r²SCAN+rVV10": -0.7, "PBEsol": -0.67, "rev-vdW-DF2": -0.73}}, "agreement_on_the_sign": {"heaped less flat, for the whole cluster (positive if flat is lower)": "the methods disagree", "binding per atom, against lone adatoms": "all 3 methods agree"}, "structures_in_r²SCAN+rVV10": {"surface_cell_ang": [[12.69, 0.0], [-6.35, 10.99]], "flat": {"shape": "planar", "raised_atoms": 0, "distances_between_neighbours_ang": [2.46, 2.5, 2.61, 2.84, 2.88, 2.92, 3.08], "each_atom's_nearest_in_the_slab_ang": ["S 2.36, S 2.36, Mo 2.52", "S 2.20, S 2.31, S 2.40", "S 2.23, S 2.36", "S 2.18, S 2.35", "S 2.15, S 2.31, S 2.35"], "heights_over_the_clean_slab's_highest_atom_but_H_ang": [0.79, 1.29, 1.13, 1.18, 1.23], "largest_move_of_a_slab_atom_but_H_ang": 0.17, "bader_charge_e": 0.41, "atoms'_Hirshfeld_moments_muB": [0.2, 0.9, 0.2, 0.3, 0.6], "moment_of_the_cell_muB": 3.0, "highest_filled_and_lowest_empty_level_on_the_mesh_from_the_vacuum_eV": [-4.86, -4.57], "binding_within_the_cluster_lifted_off_and_frozen_eV": 9.78, "binding_of_that_frozen_cluster_to_the_slab_eV": 10.44, "distance_to_its_periodic_image_ang": 7.2, "atoms_from_its_middle_ang": ["Rh 2.65 0.82 -0.33", "Rh -1.42 -1.44 0.17", "Rh 1.49 -1.32 0.00", "Rh 0.18 0.95 0.06", "Rh -2.90 0.99 0.10"], "nearest_slab_atoms_ang": ["S -1.41 0.24 -1.26", "S 0.08 -2.58 -1.16", "S -4.74 0.19 -1.06", "S -3.11 3.01 -1.07", "S 0.10 2.99 -1.11", "S 3.23 -2.49 -1.08", "S 3.19 2.98 -1.13", "S 4.79 0.19 -1.10", "S -3.13 -2.54 -1.10", "Mo 3.26 1.16 -2.75", "Mo 1.66 -1.61 -2.70", "Mo 0.12 1.18 -2.72", "Mo -3.12 1.16 -2.69", "Mo -1.53 -1.65 -2.72"]}, "heaped": {"shape": "three-dimensional", "raised_atoms": 1, "distances_between_neighbours_ang": [2.41, 2.41, 2.52, 2.52, 2.61, 3.02, 3.02, 3.25], "each_atom's_nearest_in_the_slab_ang": ["S 2.21, S 2.32", "S 2.22, S 2.22, S 2.33", "Mo 2.52, S 2.54, S 2.54", "S 2.21, S 2.32", "S 3.62"], "heights_over_the_clean_slab's_highest_atom_but_H_ang": [1.32, 1.24, 0.37, 1.32, 2.99], "largest_move_of_a_slab_atom_but_H_ang": 0.22, "bader_charge_e": 0.26, "atoms'_Hirshfeld_moments_muB": [0.4, 0.0, 0.6, 0.4, 1.1], "moment_of_the_cell_muB": 3.0, "highest_filled_and_lowest_empty_level_on_the_mesh_from_the_vacuum_eV": [-4.91, -4.36], "binding_within_the_cluster_lifted_off_and_frozen_eV": 11.29, "binding_of_that_frozen_cluster_to_the_slab_eV": 9.07, "distance_to_its_periodic_image_ang": 9.3, "atoms_from_its_middle_ang": ["Rh 0.55 1.56 -0.13", "Rh 1.95 -1.12 -0.21", "Rh -1.70 0.98 -1.08", "Rh -1.07 -1.26 -0.13", "Rh 0.27 -0.16 1.54"], "nearest_slab_atoms_ang": ["S 2.05 0.68 -1.49", "S 0.43 -2.12 -1.49", "S -2.76 -2.13 -1.45", "S 0.46 3.46 -1.45", "S 3.70 -2.13 -1.37", "Mo -2.76 1.60 -3.28", "S -4.17 0.63 -1.56", "S -2.63 3.30 -1.56", "Mo 2.06 -1.19 -3.02", "Mo -1.19 -1.12 -3.01", "Mo 0.38 1.59 -3.01"]}}, "lone_adatom": {"binding_against_the_free_atom_eV": {"r²SCAN+rVV10": 4.73, "PBEsol": 5.44, "rev-vdW-DF2": 4.98}, "in_r²SCAN+rVV10": {"each_atom's_nearest_in_the_slab_ang": ["Mo 2.55, Mo 2.65, Mo 2.65"], "heights_over_the_clean_slab's_highest_atom_but_H_ang": [0.25], "largest_move_of_a_slab_atom_but_H_ang": 0.09, "bader_charge_e": -0.09, "atoms'_Hirshfeld_moments_muB": [0.8], "moment_of_the_cell_muB": 1.0, "highest_filled_and_lowest_empty_level_on_the_mesh_from_the_vacuum_eV": [-5.55, -5.01]}}, "free_atom's_unpaired_electrons": {"r²SCAN+rVV10": 3.0, "PBEsol": 3.0, "rev-vdW-DF2": 3.0, "HSE06+D3(BJ)": 3.0}, "bulk_metal_cohesive_energy_eV": {"r²SCAN+rVV10": 5.79, "PBEsol": 6.68, "rev-vdW-DF2": 6.11}, "clean_slab_in_r²SCAN+rVV10": {"band_edges_from_the_vacuum_on_a_3x3_mesh_through_Gamma_eV": [-6.02, -4.85]}, "other_runs": "Those of the lone adatom, the clean slab and the other references are in this pair's record of two atoms, and each smaller cluster's in its own.", "notes_on_the_results": {"doubts": ["With 4 Rh a reacted structure lies lower in r²SCAN+rVV10, so the intact ones that the energies use are only metastable."]}, "run_times": ["relaxations with a learned potential, and not DFT, 5 runs (52 atoms): 1 to 21 s each on one shared H100.", "search for a cluster's structures on the learned potential PET-MAD-S v1.6.0 (52 atoms): 286 s on 8 vCPUs (AMD EPYC).", "search for a cluster's structures on the learned potential PET-OMat-S v1.0.0 (52 atoms): 275 s on 8 vCPUs (AMD EPYC).", "r²SCAN+rVV10 points of a first look at a cluster, in the DFT code, 10 runs (52 atoms): 94 to 320 s each on 8 vCPUs (AMD EPYC, Intel Xeon).", "r²SCAN+rVV10 points of a first look at a cluster (first steps chosen on PET-MAD-S v1.6.0, corrected to them), in the DFT code, 7 runs (52 atoms): 115 to 395 s each on 8 vCPUs (AMD EPYC, Intel Xeon).", "r²SCAN+rVV10 points of a first look at a cluster (first steps chosen on PET-OMat-S v1.0.0, corrected to them), in the DFT code, 8 runs (52 atoms): 135 to 308 s each on 8 vCPUs (AMD EPYC, Intel Xeon).", "r²SCAN+rVV10 points that relax a cluster, in the DFT code, 4 runs (52 atoms): 75 to 184 s each on 8 vCPUs (AMD EPYC, Intel Xeon).", "r²SCAN+rVV10 points that relax a cluster (first steps chosen on PET-MAD-S v1.6.0, corrected to them), in the DFT code (52 atoms): 200 s on 8 vCPUs (Intel Xeon).", "r²SCAN+rVV10 points that relax a cluster (first steps chosen on PET-OMat-S v1.0.0, corrected to them), in the DFT code (52 atoms): 216 s on 8 vCPUs (Intel Xeon).", "r²SCAN+rVV10 points that relax a cluster, with the search for lower states, in the DFT code, 3 runs (52 atoms): 284 to 709 s each on 16 vCPUs (Intel Xeon).", "PBEsol points that relax a cluster, with the search for lower states, in the DFT code, 2 runs (52 atoms): 169 to 412 s each on 16 vCPUs (Intel Xeon).", "rev-vdW-DF2 points that relax a cluster, with the search for lower states, in the DFT code, 2 runs (52 atoms): 212 to 264 s each on 16 vCPUs (Intel Xeon).", "r²SCAN+rVV10 single points of a cluster lifted off its slab, with the search for lower states, in the DFT code, 2 runs (5 atoms): 251 to 680 s each on 8 vCPUs (AMD EPYC, Intel Xeon)."]}